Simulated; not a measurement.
{"series": "Ir clusters on bare WC(0001), ending in W", "what_changes": "the number of atoms", "about": "These values are gathered from the members' own records, and the series may have further members that aren't given here. A pair of members is compared in the methods that have both. The methods disagree on it if two put it in opposite orders, each by more than any stated margin, and it's otherwise too close to tell if one is within that margin. Signs are counted likewise. A percentage is null where the mean size is within the margin. Agreement between methods doesn't show that they're right.", "quantities": [{"quantity": "heaped less flat, for the whole cluster (positive if flat is lower), in eV", "methods_and_checks": ["Slab DFT in our DFT code, on the lowest flat and heaped clusters that a search with learned potentials and DFT found. Each semilocal method relaxed those, and any hybrid's or VASP's values are single points. A positive binding is a gain. One that breaks or much stretches a bond of the slab counts as reacted, and is used only where no other was found, or where most clusters react. A cluster is heaped if an atom sits on top of others, or stands over 1.2 Å above one and clearly further from the slab, so an upright one counts. Any other is called flat, and can be tilted, puckered or even three-dimensional. Either may be a saddle. This method missed our own marks against measurements. In r²SCAN+rVV10, dimers' binding on metals had a median error of 47% (0.09 eV; always guessing the measured median gives 34%), too strong in 6 of 14, with the right sign in 10 of 11 changes over 0.1 eV. Lone atoms' binding, nearly all on metals, had a median error of 26% (0.53 eV; always guessing the measured median gives 15%), too strong in 21 of 26, with the right sign in 48 of 62 changes over 0.1 eV. Whether the flat cluster of six is the lower gave the observed wetting in 50 of 59 pairs, and wrongly said 'wets' in 9 and 'does not wet' in 0, while guessing that metals alone are wetted gets 50. No nitride, silica or passivated face was among these. The search can miss a form's lowest cluster, and the slab, its mesh or a sheet's cell can be too small. A search of twice the effort from another seed, on 25 random pairs whose surface mostly stays intact, ended over 0.1 eV lower for 8 of 129 structures and as much higher for 1 (by at most 1.2 eV, or 11% of that one's binding against free atoms). It found 6 forms that the first hadn't, and missed 3. With a denser mesh (and a metal one layer thicker) or a wider sheet, the binding per atom of 12 clusters of four against free atoms moved by at most 0.09 eV (2%). Heaped less flat moved by at most 0.11 eV (10% of its mean size), but for one case whose new search missed the lowest heap, by 2.0 eV."], "members": [{"member": "2 atoms", "r²SCAN+rVV10": 4.45, "RPBE": 3.92, "PBEsol": 4.77}, {"member": "3 atoms", "r²SCAN+rVV10": 3.63, "RPBE": 3.22, "PBEsol": 3.61}, {"member": "4 atoms", "note": "Its own record lists doubts.", "r²SCAN+rVV10": 3.03, "RPBE": 2.81, "PBEsol": 3.0}, {"member": "5 atoms", "note": "Its own record lists doubts.", "r²SCAN+rVV10": 2.94, "RPBE": 2.63, "PBEsol": 2.74}, {"member": "6 atoms", "note": "Its own record lists doubts.", "r²SCAN+rVV10": 2.8, "RPBE": 2.34, "PBEsol": 2.69}], "agreement": {"margin": 0.05, "all methods": {"on_each_member's_sign": {"agree": 5, "disagree": 0}, "on_each_pair's_order": {"agree": 9, "disagree": 0, "too_close_to_tell": 1}}, "RPBE against r²SCAN+rVV10": {"on_each_member's_sign": {"agree": 5, "disagree": 0}, "on_each_pair's_order": {"agree": 10, "disagree": 0}, "mean_difference": -0.386, "mean_absolute_difference_as_percent_of_the_mean_size": 11.5, "mean_absolute_difference_in_changes_between_members_as_percent_of_their_mean_size": 19.3}, "PBEsol against r²SCAN+rVV10": {"on_each_member's_sign": {"agree": 5, "disagree": 0}, "on_each_pair's_order": {"agree": 9, "disagree": 0, "too_close_to_tell": 1}, "mean_difference": -0.008, "mean_absolute_difference_as_percent_of_the_mean_size": 4.0, "mean_absolute_difference_in_changes_between_members_as_percent_of_their_mean_size": 28.3}}}, {"quantity": "binding of the last atom, against a lone adatom, in eV", "methods_and_checks": ["Slab DFT in our DFT code, on the lowest flat and heaped clusters that a search with learned potentials and DFT found. Each semilocal method relaxed those, and any hybrid's or VASP's values are single points. A positive binding is a gain. One that breaks or much stretches a bond of the slab counts as reacted, and is used only where no other was found, or where most clusters react. A cluster is heaped if an atom sits on top of others, or stands over 1.2 Å above one and clearly further from the slab, so an upright one counts. Any other is called flat, and can be tilted, puckered or even three-dimensional. Either may be a saddle. This method missed our own marks against measurements. In r²SCAN+rVV10, dimers' binding on metals had a median error of 47% (0.09 eV; always guessing the measured median gives 34%), too strong in 6 of 14, with the right sign in 10 of 11 changes over 0.1 eV. Lone atoms' binding, nearly all on metals, had a median error of 26% (0.53 eV; always guessing the measured median gives 15%), too strong in 21 of 26, with the right sign in 48 of 62 changes over 0.1 eV. Whether the flat cluster of six is the lower gave the observed wetting in 50 of 59 pairs, and wrongly said 'wets' in 9 and 'does not wet' in 0, while guessing that metals alone are wetted gets 50. No nitride, silica or passivated face was among these. The search can miss a form's lowest cluster, and the slab, its mesh or a sheet's cell can be too small. A search of twice the effort from another seed, on 25 random pairs whose surface mostly stays intact, ended over 0.1 eV lower for 8 of 129 structures and as much higher for 1 (by at most 1.2 eV, or 11% of that one's binding against free atoms). It found 6 forms that the first hadn't, and missed 3. With a denser mesh (and a metal one layer thicker) or a wider sheet, the binding per atom of 12 clusters of four against free atoms moved by at most 0.09 eV (2%). Heaped less flat moved by at most 0.11 eV (10% of its mean size), but for one case whose new search missed the lowest heap, by 2.0 eV."], "members": [{"member": "2 atoms", "r²SCAN+rVV10": 0.03, "RPBE": -0.07, "PBEsol": 0.03}, {"member": "3 atoms", "r²SCAN+rVV10": 0.64, "RPBE": 0.49, "PBEsol": 0.59}, {"member": "4 atoms", "note": "Its own record lists doubts.", "r²SCAN+rVV10": 0.4, "RPBE": 0.28, "PBEsol": 0.37}, {"member": "5 atoms", "note": "Its own record lists doubts.", "r²SCAN+rVV10": 0.41, "RPBE": 0.27, "PBEsol": 0.37}, {"member": "6 atoms", "note": "Its own record lists doubts.", "r²SCAN+rVV10": 0.61, "RPBE": 0.14, "PBEsol": 0.77}], "agreement": {"margin": 0.05, "all methods": {"on_each_member's_sign": {"agree": 4, "disagree": 0, "too_close_to_tell": 1}, "on_each_pair's_order": {"agree": 6, "disagree": 3, "too_close_to_tell": 1}}, "RPBE against r²SCAN+rVV10": {"on_each_member's_sign": {"agree": 4, "disagree": 0, "too_close_to_tell": 1}, "on_each_pair's_order": {"agree": 6, "disagree": 2, "too_close_to_tell": 2}, "mean_difference": -0.196, "mean_absolute_difference_as_percent_of_the_mean_size": 46.9, "mean_absolute_difference_in_changes_between_members_as_percent_of_their_mean_size": 53.8}, "PBEsol against r²SCAN+rVV10": {"on_each_member's_sign": {"agree": 4, "disagree": 0, "too_close_to_tell": 1}, "on_each_pair's_order": {"agree": 8, "disagree": 0, "too_close_to_tell": 2}, "mean_difference": 0.008, "mean_absolute_difference_as_percent_of_the_mean_size": 13.4, "mean_absolute_difference_in_changes_between_members_as_percent_of_their_mean_size": 32.2}}}, {"quantity": "energy per atom over the bulk metal, in eV", "methods_and_checks": ["Slab DFT in our DFT code, on the lowest flat and heaped clusters that a search with learned potentials and DFT found. Each semilocal method relaxed those, and any hybrid's or VASP's values are single points. A positive binding is a gain. One that breaks or much stretches a bond of the slab counts as reacted, and is used only where no other was found, or where most clusters react. A cluster is heaped if an atom sits on top of others, or stands over 1.2 Å above one and clearly further from the slab, so an upright one counts. Any other is called flat, and can be tilted, puckered or even three-dimensional. Either may be a saddle. This method missed our own marks against measurements. In r²SCAN+rVV10, dimers' binding on metals had a median error of 47% (0.09 eV; always guessing the measured median gives 34%), too strong in 6 of 14, with the right sign in 10 of 11 changes over 0.1 eV. Lone atoms' binding, nearly all on metals, had a median error of 26% (0.53 eV; always guessing the measured median gives 15%), too strong in 21 of 26, with the right sign in 48 of 62 changes over 0.1 eV. Whether the flat cluster of six is the lower gave the observed wetting in 50 of 59 pairs, and wrongly said 'wets' in 9 and 'does not wet' in 0, while guessing that metals alone are wetted gets 50. No nitride, silica or passivated face was among these. The search can miss a form's lowest cluster, and the slab, its mesh or a sheet's cell can be too small. A search of twice the effort from another seed, on 25 random pairs whose surface mostly stays intact, ended over 0.1 eV lower for 8 of 129 structures and as much higher for 1 (by at most 1.2 eV, or 11% of that one's binding against free atoms). It found 6 forms that the first hadn't, and missed 3. With a denser mesh (and a metal one layer thicker) or a wider sheet, the binding per atom of 12 clusters of four against free atoms moved by at most 0.09 eV (2%). Heaped less flat moved by at most 0.11 eV (10% of its mean size), but for one case whose new search missed the lowest heap, by 2.0 eV."], "members": [{"member": "2 atoms", "r²SCAN+rVV10": 0.23, "RPBE": -0.03, "PBEsol": 0.25}, {"member": "3 atoms", "r²SCAN+rVV10": 0.02, "RPBE": -0.21, "PBEsol": 0.06}, {"member": "4 atoms", "note": "Its own record lists doubts.", "r²SCAN+rVV10": -0.02, "RPBE": -0.24, "PBEsol": 0.02}, {"member": "5 atoms", "note": "Its own record lists doubts.", "r²SCAN+rVV10": -0.05, "RPBE": -0.26, "PBEsol": -0.01}, {"member": "6 atoms", "note": "Its own record lists doubts.", "r²SCAN+rVV10": -0.11, "RPBE": -0.25, "PBEsol": -0.09}], "agreement": {"margin": 0.04, "all methods": {"on_each_member's_sign": {"agree": 1, "disagree": 1, "too_close_to_tell": 3}, "on_each_pair's_order": {"agree": 5, "disagree": 0, "too_close_to_tell": 5}}, "RPBE against r²SCAN+rVV10": {"on_each_member's_sign": {"agree": 2, "disagree": 0, "too_close_to_tell": 3}, "on_each_pair's_order": {"agree": 5, "disagree": 0, "too_close_to_tell": 5}, "mean_difference": -0.212, "mean_absolute_difference_as_percent_of_the_mean_size": 246.5, "mean_absolute_difference_in_changes_between_members_as_percent_of_their_mean_size": 34.7}, "PBEsol against r²SCAN+rVV10": {"on_each_member's_sign": {"agree": 2, "disagree": 0, "too_close_to_tell": 3}, "on_each_pair's_order": {"agree": 8, "disagree": 0, "too_close_to_tell": 2}, "mean_difference": 0.032, "mean_absolute_difference_as_percent_of_the_mean_size": 37.2, "mean_absolute_difference_in_changes_between_members_as_percent_of_their_mean_size": 8.0}}}]}